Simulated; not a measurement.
{"material": "Fd-3m Bi₂Ir₂O₇(110) on F-43m ZnTe(110)", "family": "metals on semiconductors and insulators", "design": {"substrate": "ZnTe", "film": "Bi2Ir2O7", "fit": 1}, "method": "One abrupt interface between two stoichiometric slabs in vacuum, at 0 K, with the film strained to the substrate. Indices are on the axes of each space group's standard setting. Each crystal was relaxed beforehand in r²SCAN+rVV10 in VASP. The learned potential PET-MAD ranked its faces and endings, and with D3 chose the arrangement, and but for magnetic metals and some other magnets set the film's thinning and inner displacements and each slab's far face, which DFT holds as they are. r²SCAN+rVV10 in our DFT code (PAW, 480 eV, dipole correction) relaxed up to 6 Å on each side of the interface, and the same atoms of each slab alone, for up to three pairs of endings. The values are those of the pair with the highest work of separation less the cost of its two cuts, which is the potential's less what the bare slabs gain in DFT. Band edges are those of the unstrained bulk crystals in HSE06, plus any spin–orbit shift from r²SCAN in VASP, lined up by the atoms' potentials in each slab's middle, and followed to the interface along any field there.", "check_against_measurements": {"summary": "The barriers were compared with published measurements on 249 pairs, whatever face was measured and with a pair's two barriers related by its measured gap, and were 0.45 eV off for electrons and 0.53 for holes (root mean square), with the largest misses on wide gaps. Their differences between two substrates under one metal beat predicting none, though for electrons only narrowly without the gaps of over 5 eV, but those between two metals on one substrate didn't: they were 0.44 eV off against 0.38, though 70% of those measured at 0.2 eV or more had the right sign. The works were compared with those of 62 pairs, mostly from liquid drops on ceramics or glass and then raised by 28% (the median by which the solid metals' calculated surface energies exceed their liquids' measured surface tensions), and were 0.76 J/m² too high on average, most of all on nitrides, SiC and diamond, and their differences were worse than predicting none (1.04 against 0.54 J/m²). The dipole is unchecked. Where two metals' barriers were calculated to differ by 0.65 eV or more, the measured difference was typically a third of that, so a ranking of metals is the calculation's, and may not hold in real contacts. The 25 electron barriers that were calculated at 0.6 eV or less, with 1.5 eV or more for holes, were 0.5 eV too low on average. About a fifth of the library was added after this comparison: most of its magnets, ordered alloys and semimetals, every crystal of over 24 atoms, and those with Pr, Nd or a noble gas. Eleven electron barriers with those metals, seven of them Cr's, were then 0.77 eV off, or 0.43 without Cr on BN, which was 2.2 eV too low. Three more were stopped unfinished.", "properties": {"electron barrier": {"bar": "missed, with an error in a change of substrate of 0.63 eV, against a bar of 0.40 and 1.31 for predicting no change", "least_change_taken_as_resolved": "0.65 eV"}, "hole barrier": {"bar": "missed, with an error in a change of substrate of 0.80 eV, against a bar of 0.40 and 1.71 for predicting no change", "least_change_taken_as_resolved": "0.8 eV"}}, "failed": {"a barrier's change between two metals on one substrate": "an error of 0.44 eV, against a bar of 0.40 and 0.38 for predicting no change", "work of separation": "an error in a change of 1.04 J/m², against a bar of 0.45 and 0.54 for predicting no change"}}, "known_limit": "Against measurements of liquid metals on crystals with a gap, this method's works of separation did worse than predicting no change. They are those of ideal, clean faces, and can be many times the measured ones, above all on diamond, SiC and nitrides. Our DFT code often warns that a k-mesh, which is shifted off Γ, lacks the crystal's symmetry. For 107 bulk crystals with that warning, the HSE06 gaps were within 0.1 eV of VASP's. Its effect on the slabs is untested.", "warnings": ["Nothing tests how far the two crystals would react in time, or whether this interface could be grown. Other faces, endings or oxygen contents can give very different values."], "substrate": {"formula": "ZnTe", "space_group": "F-43m", "lattice_lengths_A": [6.085, 6.085, 6.085], "face": "(110)", "cells_in_the_ending": 1, "outer_planes_before_relaxing": "ZnTe, ZnTe at 2.2 Å", "on_the_relaxed_bare_face": "each element's outermost atom lies at a depth of 0.0 Å for Te and 0.7 Å for Zn", "hse06_gap_eV": 2.03, "r2scan_rvv10_gap_without_spin_orbit_coupling_eV": 1.83, "spin_orbit_coupling_included": true, "bare_ionisation_energy_eV": 5.37, "bare_electron_affinity_eV": 3.34}, "film": {"formula": "Bi2Ir2O7", "space_group": "Fd-3m", "lattice_lengths_A": [10.308, 10.308, 10.308], "face": "(110)", "cells_in_the_ending": 1, "outer_planes_before_relaxing": "O₄, Bi₂Ir₂ at 0.3 Å, O₄ at 0.6 Å, Bi₂Ir₂O₆ at 2.1 Å", "on_the_relaxed_bare_face": "each element's outermost atom lies at a depth of 0.0 Å for O, 0.2 Å for Bi and 0.5 Å for Ir", "note": "The lattice lengths are the unstrained crystal's, and the bare levels the strained film's.", "bare_work_function_eV": 4.67}, "fit": "1 cell of Bi₂Ir₂O₇(110) on 3 of ZnTe(110), with [1-10] along [1-1-2], in 78.6 Å² and 142 atoms; the film is strained by +2.3% and +2.3% in the plane and −1.8% along its normal", "values": {"electron_barrier_eV": 0.81, "hole_barrier_eV": 1.22, "work_of_separation_J_per_m2": 0.67, "shortest_distance_across_A": 1.88, "interface_dipole_eV": 0.52}, "standard_errors": {}, "definitions": {"electron_barrier_eV": "The substrate's conduction edge less the Fermi level.", "hole_barrier_eV": "The Fermi level less the substrate's valence edge.", "work_of_separation_J_per_m2": "The energy to part the interface into two relaxed slabs, with the film still strained.", "shortest_distance_across_A": "The shortest distance between an atom of the substrate and one of the film.", "interface_dipole_eV": "How far joining raises the film's levels against the substrate's, from where a common vacuum level puts them."}, "search": ["the learned potential PET-MAD, with D3's dispersion, relaxed 64 placings of 3 pairs of endings, and has a work of separation of 0.67 J/m² for this one", "ZnTe ends, before relaxing and in one cell of its face, in ZnTe, ZnTe at 2.2 Å", "Bi₂Ir₂O₇ ends, before relaxing and in one cell of its face, in O₄, Bi₂Ir₂ at 0.3 Å, O₄ at 0.6 Å, Bi₂Ir₂O₆ at 2.1 Å"], "other_endings": ["in the same DFT with Bi₂Ir₂O₇ ending in Bi₂Ir₂O₆, O₄ at 1.5 Å, Bi₂Ir₂ at 1.8 Å, O₄ at 2.1 Å, which ranks 0.29 J/m² behind: electron barrier 1.67 eV, hole barrier 0.36 eV, dipole −0.04 eV and work of separation 0.37 J/m², with a bare work function of 4.97 eV for Bi₂Ir₂O₇ and O–Zn nearest across (its joined cell's furthest atom, of O, moved 0.93 Å)", "in the same DFT with Bi₂Ir₂O₇ ending in O₂, BiIr at 0.3 Å, O₂ at 0.6 Å, Bi₂Ir₂O₆ at 2.1 Å (the cut goes through a plane of O₄, and leaves it partly filled, with O₂), which ranks 0.37 J/m² behind: electron barrier 1.50 eV, hole barrier 0.53 eV, dipole −0.18 eV and work of separation 0.60 J/m², with a bare work function of 4.65 eV for Bi₂Ir₂O₇ and O–Zn nearest across (its joined cell's furthest atom, of Zn, moved 0.76 Å)"], "bonding": "shortest distance across 1.88 Å (O–Zn, the film's atom first); contacts within 1.17 times their covalent radii and 0.7 Å of both atoms' shortest: O–Zn 2.5 per nm² at 1.88–1.93 Å, O–Te 1.3 per nm² at 2.00 Å, Ir–Te 2.5 per nm² at 2.64–2.72 Å", "structure": {"cell_A": [[4.303, 6.085, 0.0], [-8.606, 6.085, 0.0], [0.0, 0.0, 46.08]], "symbols": "Zn Te Zn Te Zn Te Zn Te Zn Te Zn Te Zn Te Zn Te Zn Te Zn Te Zn Te Zn Te Zn Te Zn Te Zn Te Zn Te Zn Te Zn Te Zn Te Zn Te Zn Te Zn Te Zn Te Zn Te Zn Te Zn Te Zn Te Bi Bi Ir Ir O O O O O O O O O O Bi Bi Ir Ir O O O O Bi Bi Ir Ir O O O O O O O O O O Bi Bi Ir Ir O O O O Bi Bi Ir Ir O O O O O O O O O O Bi Bi Ir Ir O O O O Bi Bi Ir Ir O O O O O O O O O O Bi Bi Ir Ir O O O O", "substrate_atoms": 54, "positions_from_the_learned_potential_A": [[-4.31, 5.62, 7.64], [-2.15, 10.49, 6.91], [-2.15, 9.14, 9.17], [-4.31, 7.61, 9.28], [-4.3, 12.16, 11.43], [-2.15, 10.63, 11.38], [-2.15, 9.13, 13.55], [-4.3, 7.61, 13.55], [-4.3, 6.09, 15.7], [-2.15, 10.65, 15.7], [-2.15, 9.13, 17.85], [-4.3, 7.61, 17.85], [-4.26, 6.12, 20.01], [-6.45, 4.65, 19.98], [-2.1, 9.14, 22.0], [-4.29, 7.76, 22.11], [-4.16, 6.39, 24.25], [-6.13, 4.62, 24.09], [-4.31, 11.7, 7.64], [2.15, 4.4, 6.91], [2.15, 3.06, 9.17], [-0.0, 1.53, 9.28], [0.0, 6.07, 11.43], [2.15, 4.55, 11.38], [-6.45, 9.13, 13.55], [-0.0, 1.52, 13.55], [0.0, 0.0, 15.7], [2.15, 4.56, 15.7], [2.15, 3.04, 17.85], [-0.0, 1.52, 17.85], [-0.02, 0.05, 20.03], [2.16, 4.56, 20.01], [2.1, 3.08, 22.18], [0.06, 1.47, 22.29], [-4.13, 11.85, 24.37], [2.01, 4.88, 24.1], [-0.01, 5.62, 7.64], [-2.15, 4.4, 6.91], [-2.15, 3.06, 9.17], [-0.0, 7.61, 9.28], [-4.3, 6.07, 11.43], [-2.15, 4.55, 11.38], [-2.15, 3.04, 13.55], [0.0, 7.61, 13.55], [-0.0, 6.09, 15.7], [-2.15, 4.56, 15.7], [-2.15, 3.04, 17.85], [-0.0, 7.61, 17.85], [-0.02, 5.99, 19.89], [-2.17, 4.51, 20.03], [-2.17, 2.86, 22.1], [-0.08, 7.57, 22.01], [-0.33, 5.86, 23.9], [-2.34, 4.35, 24.24], [-0.59, 4.64, 39.05], [1.57, 7.68, 39.06], [-4.88, 7.69, 38.26], [-2.74, 10.74, 38.26], [-0.59, 6.97, 39.16], [-0.54, 2.37, 39.17], [-6.33, 6.43, 38.32], [-3.46, 8.96, 38.33], [-2.84, 3.93, 39.08], [1.65, 5.32, 39.09], [-3.56, 6.35, 38.11], [-6.19, 9.02, 38.03], [-4.44, 11.55, 38.09], [-5.35, 3.87, 38.05], [0.38, 1.69, 37.39], [-1.54, 7.62, 37.39], [-3.62, 4.52, 37.44], [2.45, 4.79, 37.43], [-3.56, 2.57, 36.97], [2.38, 6.73, 36.99], [0.59, 4.2, 36.97], [-1.77, 5.1, 36.98], [-2.97, 10.64, 35.34], [-4.91, 7.44, 35.35], [1.56, 7.68, 35.45], [-0.6, 4.64, 35.45], [-7.11, 6.78, 35.46], [-2.86, 8.34, 35.46], [-0.18, 6.62, 35.47], [-1.02, 2.65, 35.46], [-5.29, 10.34, 35.59], [-4.41, 5.16, 35.59], [2.44, 6.62, 34.0], [-3.65, 2.62, 34.0], [-1.89, 5.12, 34.0], [0.68, 4.13, 34.0], [-1.7, 7.67, 33.67], [0.5, 1.59, 33.67], [2.62, 4.62, 33.68], [-3.83, 4.62, 33.68], [-5.81, 8.71, 33.36], [-4.01, 6.62, 33.36], [-5.78, 4.12, 33.36], [-4.04, 11.2, 33.36], [-0.61, 4.62, 31.89], [1.54, 7.66, 31.91], [-4.91, 7.66, 31.89], [-2.76, 10.71, 31.89], [-0.57, 6.88, 31.89], [-0.65, 2.37, 31.89], [-6.67, 6.62, 31.9], [-3.16, 8.71, 31.9], [-3.13, 4.13, 31.89], [1.92, 5.12, 31.89], [-3.99, 6.61, 30.46], [-5.85, 8.71, 30.48], [-4.01, 11.21, 30.42], [-1.48, 10.17, 30.44], [0.57, 1.57, 30.13], [-1.77, 7.74, 30.12], [-3.85, 4.62, 30.11], [2.65, 4.61, 30.15], [-3.62, 2.63, 29.8], [2.49, 6.6, 29.83], [0.71, 4.09, 29.83], [-1.9, 5.14, 29.87], [-2.91, 10.72, 28.09], [-4.9, 7.59, 27.91], [1.6, 7.63, 28.37], [-0.62, 4.64, 28.43], [-7.2, 6.95, 28.02], [-2.59, 8.35, 27.92], [-0.17, 6.63, 28.34], [-0.97, 2.62, 28.32], [-5.19, 10.19, 28.37], [-4.6, 5.1, 28.28], [2.47, 6.56, 27.0], [-3.67, 2.61, 27.01], [-1.95, 5.29, 27.16], [0.64, 4.12, 27.01], [-1.24, 7.47, 26.55], [0.33, 1.99, 26.52], [2.56, 4.59, 26.64], [-3.71, 4.58, 26.59], [-6.02, 8.68, 26.31], [-3.96, 6.57, 26.11], [-5.63, 3.99, 25.96], [-4.14, 11.12, 26.18]], "relaxed_positions_A": [[-4.31, 5.62, 7.64], [-2.15, 10.49, 6.91], [-2.15, 9.14, 9.17], [-4.31, 7.61, 9.28], [-4.3, 12.16, 11.43], [-2.15, 10.63, 11.38], [-2.15, 9.13, 13.55], [-4.3, 7.61, 13.55], [-4.3, 6.09, 15.7], [-2.15, 10.65, 15.7], [-2.15, 9.13, 17.85], [-4.3, 7.61, 17.85], [-4.26, 6.13, 20.03], [-6.45, 4.65, 19.97], [-2.11, 9.16, 22.04], [-4.29, 7.76, 22.12], [-4.08, 6.36, 24.25], [-6.11, 4.69, 24.13], [-4.31, 11.7, 7.64], [2.15, 4.4, 6.91], [2.15, 3.06, 9.17], [-0.0, 1.53, 9.28], [0.0, 6.07, 11.43], [2.15, 4.55, 11.38], [-6.45, 9.13, 13.55], [0.0, 1.52, 13.55], [0.0, 0.0, 15.7], [2.15, 4.56, 15.7], [2.15, 3.04, 17.85], [0.0, 1.52, 17.85], [-0.02, 0.05, 20.05], [2.16, 4.55, 20.0], [2.06, 3.07, 22.21], [0.05, 1.43, 22.28], [-4.18, 11.77, 24.4], [1.97, 4.88, 24.1], [-0.01, 5.62, 7.64], [-2.15, 4.4, 6.91], [-2.15, 3.06, 9.17], [-0.0, 7.61, 9.28], [-4.3, 6.07, 11.43], [-2.15, 4.55, 11.38], [-2.15, 3.04, 13.55], [0.0, 7.61, 13.55], [0.0, 6.09, 15.7], [-2.15, 4.56, 15.7], [-2.15, 3.04, 17.85], [0.0, 7.61, 17.85], [-0.01, 5.99, 19.91], [-2.17, 4.51, 20.02], [-2.15, 2.88, 22.11], [-0.08, 7.59, 21.98], [-0.37, 5.88, 23.87], [-2.29, 4.27, 24.3], [-0.6, 4.64, 39.05], [1.56, 7.68, 39.05], [-4.89, 7.69, 38.26], [-2.75, 10.74, 38.26], [-0.6, 6.97, 39.15], [-0.55, 2.37, 39.16], [-6.33, 6.43, 38.32], [-3.46, 8.96, 38.33], [-2.85, 3.93, 39.08], [1.64, 5.32, 39.08], [-3.56, 6.35, 38.1], [-6.2, 9.02, 38.03], [-4.45, 11.55, 38.08], [-5.35, 3.87, 38.05], [0.37, 1.69, 37.39], [-1.55, 7.62, 37.39], [-3.63, 4.52, 37.43], [2.44, 4.79, 37.43], [-3.57, 2.57, 36.97], [2.37, 6.73, 36.98], [0.58, 4.2, 36.96], [-1.78, 5.1, 36.98], [-2.98, 10.64, 35.34], [-4.92, 7.44, 35.34], [1.55, 7.68, 35.45], [-0.61, 4.64, 35.44], [-7.12, 6.78, 35.46], [-2.87, 8.34, 35.46], [-0.19, 6.62, 35.47], [-1.03, 2.65, 35.46], [-5.3, 10.34, 35.59], [-4.42, 5.16, 35.59], [2.43, 6.62, 34.0], [-3.66, 2.62, 33.99], [-1.9, 5.12, 33.99], [0.67, 4.13, 33.99], [-1.71, 7.67, 33.67], [0.49, 1.59, 33.66], [2.61, 4.62, 33.68], [-3.84, 4.62, 33.68], [-5.82, 8.71, 33.36], [-4.02, 6.62, 33.36], [-5.79, 4.12, 33.35], [-4.05, 11.2, 33.36], [-0.62, 4.62, 31.89], [1.54, 7.66, 31.91], [-4.92, 7.66, 31.89], [-2.77, 10.71, 31.89], [-0.58, 6.88, 31.89], [-0.66, 2.37, 31.89], [-6.67, 6.62, 31.89], [-3.17, 8.71, 31.89], [-3.14, 4.13, 31.89], [1.91, 5.12, 31.89], [-4.01, 6.61, 30.45], [-5.83, 8.7, 30.46], [-4.02, 11.18, 30.41], [-1.48, 10.18, 30.44], [0.56, 1.58, 30.1], [-1.74, 7.77, 30.1], [-3.84, 4.63, 30.12], [2.64, 4.6, 30.15], [-3.65, 2.62, 29.81], [2.5, 6.61, 29.84], [0.7, 4.07, 29.84], [-1.9, 5.14, 29.88], [-2.94, 10.73, 28.09], [-4.9, 7.59, 27.9], [1.59, 7.62, 28.38], [-0.62, 4.63, 28.46], [-7.2, 6.95, 28.02], [-2.59, 8.34, 27.93], [-0.18, 6.62, 28.37], [-0.97, 2.61, 28.35], [-5.23, 10.2, 28.38], [-4.59, 5.1, 28.28], [2.54, 6.57, 27.05], [-3.7, 2.58, 27.04], [-1.95, 5.28, 27.19], [0.64, 4.11, 27.06], [-1.25, 7.42, 26.56], [0.33, 2.01, 26.5], [2.55, 4.6, 26.66], [-3.7, 4.57, 26.6], [-6.02, 8.68, 26.32], [-3.93, 6.56, 26.12], [-5.63, 3.99, 25.94], [-4.13, 11.1, 26.21]], "largest_force_eV_per_A": 0.059}, "run_times": ["structure search with the learned potential PET-MAD and D3 (142 atoms): 746 s on 16 vCPUs (AMD EPYC).", "r²SCAN+rVV10 potentials and edges of a bulk crystal in our DFT code (2 atoms): 4 s on 16 vCPUs (AMD EPYC).", "HSE06 band edges of a bulk crystal in our DFT code (2 atoms): 26 s on 16 vCPUs (Intel Xeon).", "r²SCAN+rVV10 relaxation of a slab in our DFT code, 7 runs (54 to 142 atoms): 48 to 463 s each on 16 vCPUs (AMD EPYC, Intel Xeon).", "r²SCAN+rVV10 single point of a slab in our DFT code, 7 runs (54 to 142 atoms): 47 to 636 s each on 16 vCPUs (AMD EPYC, Intel Xeon)."]}